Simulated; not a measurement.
{"formula": "Cs3Au2Br7", "space_group": "I4/mmm", "property": "orbital make-up of the electronic states", "method": {"name": "r²SCAN+rVV10, with Löwdin's projections of the states", "program": "our DFT code", "known_error": "In our tests on 61 crystals, our DFT code and VASP agreed within 0.05 eV on a centre and 1 point on a share nine times in ten, but another choice of orbitals often changes a share by 10 to 60% of itself, and typically moves a centre by 0.1 eV, or by 0.3 for an early metal's d and 0.7 for a metal's p."}, "notes": ["Our DFT code projects the states on free atoms' orbitals, made orthogonal by Löwdin's method, and our own script averages over energy, so counts and shares are approximate.", "A shell's centre is the mean energy of the middle 80% of its filled states, over all its element's atoms, and its marks are the means around their 10% and 90% points. Its count includes its share of the bonds, so a formally empty shell has one too.", "Energies are from the Fermi level, and states are counted down to −12 eV, or −17 for Cs 5p and Br 4p. A shell may have gaps between its marks, so its centre is a mean and needn't be a level. Weight in a distant band can pull a mark far out, and the centre too.", "Densities of states are of both spins, and are converged to about 5%, except beside narrow peaks and in dips. Those at the Fermi level are averaged over about 0.1 eV, so beside a steep edge they take in its tail.", "The empty d shell of Cs isn't projected on, though those of Ca, Sr and Ba are. So the other atoms' figures take in part of that weight, and can read up to about a fifth higher than they would beside one of those three.", "The rest of the states lies in shells that aren't named, such as most elements' outer s, or in no orbital, as between the atoms. Most metals' empty p shells aren't projected on, so their neighbours' counts and shares take in part of that weight.", "These states are calculated without spin–orbit coupling, which would split Au 5d, Br 4p and Cs 5p."], "caution": "The crystal's structure or ground state is in some doubt; see the notes after the results.", "values": {"filled_shells": {"Cs 5p": {"electrons_per_atom": 6.0, "centre_eV": -7.79, "lower_mark_eV": -7.9, "upper_mark_eV": -7.5}, "Au 5d": {"electrons_per_atom": 9.5, "centre_eV": -3.77, "lower_mark_eV": -5.3, "upper_mark_eV": -1.6}, "Br 4p": {"electrons_per_atom": 5.5, "centre_eV": -2.58, "lower_mark_eV": -5.1, "upper_mark_eV": -1.5}}, "states_at_the_fermi_level_per_eV_per_atom": 0.13, "mean_states_per_eV_per_atom_in_ranges_from_the_fermi_level": {"−1.5 to 0 eV": 0.26, "−0.3 to 0 eV": 0.13, "0 to 0.3 eV": 0.14, "0 to 1.5 eV": 0.12}, "shares_at_the_fermi_level_percent": {"Br 4p": 60, "Au 5d": 34, "the rest": 5}, "states_at_the_fermi_level_per_eV_per_atom_of_its_element": {"Au 5d": 0.26, "Br 4p": 0.13}}, "structure": {"cell": {"a": 5.402, "c": 27.849}, "sites": [["Cs", "2a", 0, 0, 0], ["Cs", "4e", 0, 0, 0.1799], ["Au", "4e", 0, 0, 0.4049], ["Br", "2b", 0, 0, 0.5], ["Br", "4e", 0, 0, 0.3086], ["Br", "8g", 0, 0.5, 0.0918]], "relaxed_in": "r²SCAN+rVV10", "starting_structure": "a guess, made by putting other elements into a known structure and scaling its cell"}, "ground_state": {"method": "r²SCAN+rVV10", "program": "our DFT code", "energy_above_hull_meV_per_atom": 36, "magnetic_order": "none"}, "notes_on_the_results": {"notes": ["Within 1.5 eV of the Fermi level the density of states, per eV and atom and averaged over about 0.1 eV, is highest (0.86) at the lower end of that range. Within 1.5 eV of the Fermi level it is lowest (0.027) at +1.05 eV.", "The remaining notes are on the crystal's structure and ground state.", "In our runs, under 1% of the halogen-rich crystals that began from a measured structure were metals without moments. So the real crystal may distort, split its valences or take moments, and have a gap, though HSE06 seldom opened one in such a metal's own structure."]}, "run_times": {"this_property": ["Our DFT code, r²SCAN+rVV10 single point with density of states (12 atoms, 7×7×7 k-mesh, 13×13×13 k-mesh for the density of states): 84 s on 16 vCPUs (Intel Xeon)."]}}